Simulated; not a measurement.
{"property": "segregation of a dopant, solute or vacancy to a planar fault", "host": "SiC", "host_structure": "zinc-blende", "fault": "antiphase boundary on (1 1 0)", "guest": "S on a site of C, neutral", "series": ["Guests on sites of C at the antiphase boundary on (1 1 0) in zinc-blende SiC"], "definition": "A segregation energy is that of the cell with the guest at a site, less that with it at the reference, 8.5 Å from the fault's middle. A negative one means that the fault binds the guest. The two elements change places across the boundary, so that as built like atoms bond, as many of each. As the clean fault relaxed, its two sides moved 0.4 Å sideways from the ideal structure's. The record is for this charge alone, which needn't be the stable one.", "method": "r²SCAN, with plane waves and PAW, in a fixed periodic cell of 352 sites, in which the faults lie 17 Å apart and the guest 10.7 Å from its images. The learned potential PET-MAD, which knows no charge, relaxed 24 starts, with the guest or its neighbours pushed off each site. r²SCAN relaxed every atom, from each ideal site, and from six pushes of the guest or a neighbour, shaken and without symmetry. The plane waves faded out smoothly about a cutoff of 390 eV, with Gaussian smearing of 0.01 eV, and energies are taken to zero width. The k-mesh was 2×2×1, shifted off Γ. The DFT code's search for lower electronic states ran on each final structure, and included magnetic ones. HSE06 and PBEsol repeated the main sites as single points on r²SCAN's structures, at 390 and 390 eV. The structures were scaled by 1.000 for PBEsol, which brings the pure host to that functional's own volume. There is no spin–orbit coupling, and no vibration or temperature. Neighbours are listed out to 2.30 Å, or to 1.22 times the nearest one's distance if that is more.", "known_errors": "No segregation energy has been checked against a measurement. Wider or longer cells moved ten guests' energies by 0.003 eV (3%) on average, and at most by 0.019. A search with about three times the starts, and harder shakes, changed one of 32 cases drawn at random by over 0.01 eV: an interstitial H, by 0.08. None of those guests had a lone pair.", "doubts": ["Some of these results are doubtful; see the notes after them."], "segregation_energy_on_the_site_nearest_the_fault's_middle_eV": {"r2SCAN": -0.394, "HSE06": -0.328, "PBEsol": -0.252}, "agreement": "The methods agree on the sign. They span 0.142, or 44% of their mean size.", "sites": [{"height_ang": -0.74, "segregation_energy_eV": {"r2SCAN": -0.394, "HSE06": -0.328, "PBEsol": -0.252}, "r2SCAN": {"without_the_guest": {"neighbours_ang": "1 C at 1.638, 2 Si at 1.894, 1 Si at 1.925"}, "neighbours_ang": "1 C at 1.795, 2 Si at 2.204", "move_off_the_site_ang": 0.05, "gap_on_a_mesh_that_misses_the_band_edges_eV": 0.05}}, {"height_ang": -2.4, "segregation_energy_eV": {"r2SCAN": 0.26, "HSE06": 0.322, "PBEsol": 0.249}, "r2SCAN": {"without_the_guest": {"neighbours_ang": "2 Si at 1.868, 2 Si at 1.884"}, "neighbours_ang": "1 Si at 2.156, 1 Si at 2.176, 2 Si at 2.188", "move_off_the_site_ang": 0.01, "gap_on_a_mesh_that_misses_the_band_edges_eV": 0.0}}, {"height_ang": -3.88, "segregation_energy_eV": {"r2SCAN": -0.128}, "r2SCAN": {"without_the_guest": {"neighbours_ang": "2 Si at 1.886, 2 Si at 1.899"}, "neighbours_ang": "2 Si at 2.203, 1 Si at 2.224, 1 Si at 2.237", "move_off_the_site_ang": 0.02, "gap_on_a_mesh_that_misses_the_band_edges_eV": 0.06}}, {"height_ang": -5.44, "segregation_energy_eV": {"r2SCAN": 0.059}, "r2SCAN": {"without_the_guest": {"neighbours_ang": "2 Si at 1.881, 2 Si at 1.886"}, "neighbours_ang": "1 Si at 2.193, 3 Si at 2.209", "move_off_the_site_ang": 0.01, "gap_on_a_mesh_that_misses_the_band_edges_eV": 0.07}}, {"height_ang": -6.97, "segregation_energy_eV": {"r2SCAN": -0.029}, "r2SCAN": {"without_the_guest": {"neighbours_ang": "4 Si at 1.889"}, "neighbours_ang": "2 Si at 2.206, 1 Si at 2.212, 1 Si at 2.217", "move_off_the_site_ang": 0.0, "gap_on_a_mesh_that_misses_the_band_edges_eV": 0.05}}, {"height_ang": 8.52, "role": "the reference", "stands_at_eV": 0.0, "r2SCAN": {"without_the_guest": {"neighbours_ang": "4 Si at 1.885"}, "neighbours_ang": "2 Si at 2.203, 2 Si at 2.209", "move_off_the_site_ang": 0.01, "gap_on_a_mesh_that_misses_the_band_edges_eV": 0.12}}], "relaxation_volume_at_the_reference_from_the_cell's_pressure_r2SCAN_ang3": 9.6, "clean_fault_r2SCAN": {"energy_mJ_per_m2": 2265, "expansion_along_the_normal_ang": 0.091, "volume_for_each_site_ang3": 10.39}, "perfect_crystal_r2SCAN": {"space_group": "F-43m (216)", "unstrained_cell_to_which_the_indices_refer": {"a_ang": 4.356, "b_ang": 4.356, "c_ang": 4.356, "alpha": 90.0, "beta": 90.0, "gamma": 90.0}, "bulk_modulus_at_fixed_shape_and_sites_GPa": 227, "unstrained_gap_eV": 1.72}, "structures_r2SCAN": {"about": "The atoms are those nearest the guest, in Å from it, with z along the fault's normal.", "cell_ang": [[6.161, -8.713, 0.0], [6.161, 8.713, 0.0], [0.0, 0.0, 34.066]], "at_a_height_of_-0.74_ang": ["S 0.000 0.000 0.000", "C 0.000 0.768 1.623", "Si 1.807 -1.251 -0.171", "Si -1.807 -1.251 -0.171", "Si 0.000 1.321 -1.891", "Si 1.579 1.836 1.602", "Si -1.579 1.836 1.602", "C 3.115 0.053 -0.052", "C -3.115 0.053 -0.052", "Si 0.000 -0.437 3.109", "C 1.549 -2.157 -1.731", "C -1.549 -2.157 -1.731", "C 0.000 0.040 -3.217", "C 1.567 2.247 -1.728", "C -1.567 2.247 -1.728", "Si 1.550 -2.602 1.618", "Si -1.550 -2.602 1.618", "C 3.082 0.700 1.452", "C -3.082 0.700 1.452"], "at_the_reference": ["S 0.000 0.000 0.000", "Si 0.000 -1.273 -1.799", "Si 0.000 -1.273 1.799", "Si -1.804 1.275 0.000", "Si 1.804 1.275 0.000", "C 3.114 -0.012 0.000", "C -3.114 -0.012 0.000", "C 0.000 0.002 -3.116", "C 0.000 0.002 3.117", "C -1.552 2.200 -1.572", "C -1.552 2.200 1.572", "C 1.552 2.200 -1.572", "C 1.552 2.200 1.572", "C -1.562 -2.207 -1.564", "C 1.562 -2.207 -1.564", "C -1.562 -2.207 1.564", "C 1.562 -2.207 1.564"]}, "notes_on_the_results": {"doubts": ["In HSE06 the DFT code warned of excitonic_instability and gap_may_close. That is a numerical caution on a cell with little or no gap, and not a finding.", "The two farthest sites differ by 0.029 eV, or 7% of the largest energy near the fault, so the reference is that uncertain.", "At some sites the cell has almost no gap, so a level is partly filled, and the guest needn't have the cell's charge."]}, "run_times": ["r²SCAN relaxation of the perfect crystal, in the DFT code (2 atoms): 8 s on 8 vCPUs (AMD EPYC).", "a search of a boundary's structures on the learned potential PET-MAD (44 atoms): 53 s on 16 vCPUs (Intel Xeon).", "r²SCAN relaxation of a fault, with single points of it and of the perfect crystal, in the DFT code (44 atoms): 201 s on 16 vCPUs (AMD EPYC).", "a search of a guest's sites and forms on the learned potential PET-MAD (352 atoms): 136 s on 16 vCPUs (Intel Xeon).", "r²SCAN runs of the wide cell without a guest, in the DFT code, 2 runs (352 atoms): 36 to 88 s each on 16 vCPUs (AMD EPYC, Intel Xeon).", "r²SCAN relaxation and single point of a guest at one site, in the DFT code, 42 runs (352 atoms): 350 to 4,698 s each on 16 vCPUs (AMD EPYC, Intel Xeon, Intel Xeon 6975P-C).", "HSE06 single points on r²SCAN's structures, in the DFT code (352 atoms): 58 s on one H100.", "PBEsol search for the perfect crystal's volume, in the DFT code (2 atoms): 3 s on 8 vCPUs (AMD EPYC).", "PBEsol single points on r²SCAN's structures, in the DFT code, 3 runs (352 atoms): 237 to 410 s each on 16 vCPUs (AMD EPYC, AMD EPYC 9755, Intel Xeon)."]}